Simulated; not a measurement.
{"formula": "Y3SbO3", "space_group": "C2/m", "property": "Seebeck coefficient against doping and temperature", "of": {"carriers": "holes"}, "method": {"name": "Boltzmann equation at a constant relaxation time, on HSE06's bands with spin–orbit coupling, as our own script fitted them to its levels and r²SCAN's", "program": "The DFT code and BoltzTraP2 26.3.1", "known_error": "In our tests on 16 doped crystals with gaps under 1 eV in r²SCAN, it missed 66 measured coefficients by 20 μV/K in the median, and nine in ten by under 70. Our checks add no k-points between the lines that a note describes, so a value can occasionally be off by several times what they show, above all where many bands cross near an edge, as in a supercell."}, "notes": ["Each mass is that of one parabolic band with as many holes and the same conductivity or Seebeck coefficient. Those are of the holes alone, and count the undoped crystal's own among them.", "While one sign of carrier conducts, the coefficient depends on how the relaxation time changes with energy, and not on its length. The second set of values has scattering in proportion to the density of states, which in doped crystals missed measurements by more, nearly always falling short, and sometimes had the wrong sign.", "The highest power factor is sought among the dopings of 10¹⁷ to 10²¹ per cm³ that give the coefficient the carriers' own sign, and leave the Fermi level within 0.5 eV of the gap.", "Doping only moves the Fermi level in the static crystal's bands, which is crude at 10²¹ per cm³. Phonon drag and polarons are left out, and whether the crystal can be so doped or so heated isn't calculated."], "caution": "Some of these results are doubtful; see the notes after them.", "structure": {"cell": {"a": 13.067, "b": 3.856, "c": 11.702, "beta": 118.43}, "sites": [["Y", "4i", 0.1204, 0, 0.4419], ["Y", "4i", 0.1285, 0, 0.9009], ["Y", "4i", 0.3431, 0, 0.793], ["Sb", "4i", 0.3813, 0, 0.3189], ["O", "4i", 0.0629, 0, 0.1924], ["O", "4i", 0.3108, 0, 0.5913], ["O", "4i", 0.3363, 0, 0.9851]], "relaxed_in": "r²SCAN", "starting_structure": "a guess, made by putting other elements into another crystal's structure, and relaxing or resizing it with learned potentials"}, "values": {"net_doping_per_cm3": [1e+18, 1e+19, 1e+20, 1e+21], "seebeck_coefficient_microvolt_per_K": {"300 K": [522, 326, 145, 31], "600 K": [605, 407, 214, 56], "900 K": [550, 448, 254, 76]}, "seebeck_coefficient_with_scattering_by_density_of_states_microvolt_per_K": {"300 K": [479, 283, 113, 24], "600 K": [570, 373, 185, 57], "900 K": [560, 423, 232, 84]}, "seebeck_coefficient_by_axis_microvolt_per_K": {"best conducting": {"300 K": [524, 327, 146, 32], "600 K": [607, 409, 216, 57], "900 K": [573, 451, 256, 77]}, "second": {"300 K": [500, 303, 119, null], "600 K": [562, 366, 169, null], "900 K": [177, 380, 196, null]}, "third": {"300 K": [null, null, null, null], "600 K": [null, null, null, null], "900 K": [null, null, null, null]}}, "conductivity_over_relaxation_time_1e18_per_ohm_m_s": {"300 K": [0.088, 0.87, 8.7, 77], "600 K": [0.085, 0.85, 8.4, 76], "900 K": [0.15, 0.83, 8.1, 74]}, "conductivity_over_relaxation_time_by_axis_1e18_per_ohm_m_s": {"best conducting": {"300 K": [0.24, 2.5, 24, 230], "600 K": [0.24, 2.4, 24, 220], "900 K": [0.42, 2.4, 23, 220]}, "second": {"300 K": [0.014, 0.14, 1.2, null], "600 K": [0.011, 0.11, 0.95, null], "900 K": [0.02, 0.083, 0.75, null]}, "third": {"300 K": [null, null, null, null], "600 K": [null, null, null, null], "900 K": [null, null, null, null]}}, "undoped_seebeck_coefficient_microvolt_per_K": {"600 K": 740, "900 K": 522}, "undoped_seebeck_coefficient_with_scattering_by_density_of_states_microvolt_per_K": {"600 K": 830, "900 K": 576}, "undoped_seebeck_coefficient_by_axis_microvolt_per_K": {"best conducting": {"600 K": 813, "900 K": 570}, "second": {"600 K": -22, "900 K": -59}, "third": {"600 K": 44, "900 K": null}}, "undoped_conductivity_over_relaxation_time_1e18_per_ohm_m_s": {"600 K": 0.0031, "900 K": 0.1}, "undoped_conductivity_over_relaxation_time_by_axis_1e18_per_ohm_m_s": {"best conducting": {"600 K": 0.0084, "900 K": 0.28}, "second": {"600 K": 0.00065, "900 K": 0.018}, "third": {"600 K": 0.00017, "900 K": null}}, "undoped_carriers_of_each_sign_per_cm3": {"600 K": 3.3e+16, "900 K": 1.1e+18}, "fermi_level_below_the_valence_band_top_eV": {"300 K": [-0.09, -0.03, 0.05, 0.3], "600 K": [-0.24, -0.12, 0.02, 0.3], "900 K": [-0.36, -0.22, -0.03, 0.29]}, "conductivity_mass_in_electron_masses": {"300 K": [0.32, 0.32, 0.33, 0.37], "600 K": [0.33, 0.33, 0.34, 0.37], "900 K": [0.34, 0.34, 0.35, 0.38]}, "seebeck_mass_in_electron_masses": {"300 K": [1.3, 1.3, 1.2, 1.0], "600 K": [1.2, 1.2, 1.2, 0.95], "900 K": [1.1, 1.1, 1.1, 0.87]}, "highest_power_factor_over_relaxation_time_1e10_W_per_m_K2_s": {"300 K": 18, "600 K": 42, "900 K": 65}, "doping_at_that_power_factor_per_cm3": {"300 K": 1e+20, "600 K": 2e+20, "900 K": 3e+20}, "seebeck_coefficient_at_that_power_factor_microvolt_per_K": {"300 K": 139, "600 K": 156, "900 K": 163}, "gap_of_these_bands_eV": 0.95}, "ground_state": {"method": "r²SCAN", "program": "dft", "energy_above_hull_meV_per_atom": 39, "magnetic_order": "none"}, "notes_on_the_results": {"notes": ["The bands are r²SCAN's, corrected by a fit to HSE06's own levels at 41 k-points. Near the edges the fit misses a point that is left out of it by about 2 meV, on average.", "The bands have a gap of 0.95 eV, against a gap of 0.70 eV in r²SCAN with spin–orbit coupling. HSE06 was made self-consistent on a thin k-mesh, which can widen a narrow gap by about 0.05 eV.", "Within 0.3 eV of their top, the valence bands have maxima at the zone-boundary point k = (0, 0, 0.5) (one valley) and at Γ (one valley, 0.15 eV lower). Here k is in the reciprocal axes of the conventional cell. Valleys with a barrier of under 15 meV between them count as one. Where two bands cross, the interpolation can make the crossing look like a valley.", "The sums count the calculated bands' states within 1.2 eV of the band edges, with BoltzTraP2's limit on the Fermi function's argument (fd._FD_XMAX) set to 60. For the second set, our script finds the mean squared velocity at each energy in bins of 0.005 meV, on up to eight randomly shifted k-meshes.", "BoltzTraP2 interpolated the bands from 1,590 k-points that symmetry leaves distinct, and misses further points near the edges by about 1 meV. The crystal's lattice planes lie up to 10.3 Å apart, so each k-point near a band edge was put on a line of 16 across the zone, at right angles to those planes. As a check, the sums were repeated with lines of half as many, and with a Fourier series that is smoother from one line to the next, each time with other random shifts. That changes the given tables of Seebeck coefficients and conductivities by 2% or less, with a coefficient's size taken as at least 86 μV/K and at most 500. The values along an axis are null wherever it conducts under 2% as well as the best, since the fit's errors of a few meV can exceed the bands' own dispersion along it.", "The undoped crystal's own electrons and holes change the coefficient by 10 μV/K or more up to 10¹⁸ per cm³ at 900 K, and the second set's often at heavier doping and lower temperature too. Those values hang on the gap, and on giving electrons and holes the same relaxation time.", "The undoped values hang on the gap, and the coefficient above all on the assumption that electrons and holes have the same relaxation time. At 600 K they hold only for a perfect crystal, since a real one's defects can outnumber so few carriers. At 300 K so few carriers cross the gap that they aren't given.", "The values without an axis are for grains of all orientations side by side. In so low a symmetry the axes are the conductivity's principal ones, which are found anew at each doping and temperature. It can conduct under 5% as well along the second and along the third as it does at best, so the coefficient there is of little use, and a few carriers of the other sign can set it.", "The remaining notes are on the crystal's structure and ground state.", "At its size, the gap in r²SCAN is typically 20 to 40% too narrow, by our tests, and can be under half the real one."]}, "run_times": {"this_property": ["r²SCAN+SOC single point with band energies, 9 runs (14 atoms, 80 k-points): from 21 s (bands at 8 k-points) to 86 s (bands at 81 k-points) on 16 vCPUs (Intel Xeon), summing to 7.3 min.", "Gaussian-process model of a hybrid's correction to the bands, 3 runs: 2 s each on 4 vCPUs (AMD EPYC), summing to 6 s.", "HSE06+SOC single point with band energies, 3 runs (14 atoms, 24 k-points, light settings): from 2.8 min (bands at 9 k-points) to 4.2 min (bands at 12 k-points) on 16 vCPUs (Intel Xeon), summing to 10 min.", "r²SCAN+SOC single point with band energies, 11 runs (14 atoms, 80 k-points): from 36 s to 2.6 min (both of those: bands at 103 k-points) on 16 vCPUs (Intel Xeon), summing to 14 min.", "BoltzTraP2, band interpolation and Boltzmann transport, 3 runs (14 atoms): from 20 s (7 bands, 804 irreducible k-points) to 27 s (8 bands, 1,590 irreducible k-points) on 4 vCPUs (AMD EPYC), summing to 72 s.", "BoltzTraP2, band interpolation and search for valleys (14 atoms, 8 bands, 464 irreducible k-points): 7 s on 4 vCPUs (AMD EPYC).", "Together these used 8.6 vCPU-hours."]}}